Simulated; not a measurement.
{"material": "Cmm2 V₂MoO₈(010) on F-43m GaP(110)", "family": "junctions of semiconductors and insulators", "design": {"substrate": "GaP", "film": "V2MoO8", "fit": 1}, "method": "One abrupt interface between two stoichiometric slabs in vacuum, at 0 K, with the film strained to the substrate. Indices are on the axes of each space group's standard setting. Each crystal was relaxed beforehand in r²SCAN+rVV10 in VASP. The learned potential PET-MAD ranked its faces and endings, and with D3 chose the arrangement, and but for magnetic metals and some other magnets set the film's thinning and inner displacements and each slab's far face, which DFT holds as they are. r²SCAN+rVV10 in our DFT code (PAW, 480 eV, dipole correction) relaxed up to 6 Å on each side of the interface, and the same atoms of each slab alone, for up to three pairs of endings. The values are those of the pair with the highest work of separation less the cost of its two cuts, which is the potential's less what the bare slabs gain in DFT. Band edges are those of the unstrained bulk crystals in HSE06, plus any spin–orbit shift, lined up by the atoms' potentials in each slab's middle, and followed to the interface along any field there. The spin–orbit shifts of GaP and V₂MoO₈ are from r²SCAN in VASP. A bare slab's levels follow its field only until a band edge reaches the Fermi level, but the dipole follows it all the way, as the joined cell's levels do.", "check_against_measurements": {"summary": "The valence offsets were compared with published measurements on 103 pairs, whatever face was measured, and the conduction offsets on 40, many of them derived from measured gaps. They were 0.91 and 0.93 eV off (root mean square). Half of the valence offsets were within 0.38 eV, but 19 missed by over 1 eV, and the worst by 3.9 eV. Sorted afterwards, those with a face that is said to be made neutral by a partly filled plane, or with a warning of a field, did no better than predicting no change, and those with a gap of over 6 eV were about 1.2 eV off. The work and the dipole are unchecked. About a fifth of the library was added after this comparison: most of its magnets, ordered alloys and semimetals, every crystal of over 24 atoms, and those with Pr, Nd or a noble gas.", "properties": {"valence offset": {"bar": "missed, with a mean error in a change of 0.92 eV, against a bar of 0.35 and 1.76 for predicting no change", "least_change_taken_as_resolved": "0.95 eV"}, "conduction offset": {"bar": "missed, with a mean error in a change of 0.70 eV, against a bar of 0.35 and 1.42 for predicting no change", "least_change_taken_as_resolved": "0.95 eV"}}}, "known_limit": "Our DFT code often warns that a k-mesh, which is shifted off Γ, lacks the crystal's symmetry. For 107 bulk crystals with that warning, the HSE06 gaps were within 0.1 eV of VASP's. Its effect on the slabs is untested.", "warnings": ["Nothing tests how far the two crystals would react in time, or whether this interface could be grown. Other faces, endings or oxygen contents can give very different values."], "caution": "Some of these results are doubtful; see the notes after them.", "substrate": {"formula": "GaP", "space_group": "F-43m", "lattice_lengths_A": [5.434, 5.434, 5.434], "face": "(110)", "cells_in_the_ending": 1, "outer_planes_before_relaxing": "GaP, GaP at 1.9 Å", "on_the_relaxed_bare_face": "each element's outermost atom lies at a depth of 0.0 Å for P and 0.6 Å for Ga", "hse06_gap_eV": 2.21, "r2scan_rvv10_gap_without_spin_orbit_coupling_eV": 1.79, "spin_orbit_coupling_included": true, "bare_ionisation_energy_eV": 5.75, "bare_electron_affinity_eV": 3.54}, "film": {"formula": "V2MoO8", "space_group": "Cmm2", "lattice_lengths_A": [3.654, 19.198, 3.999], "face": "(010)", "cells_in_the_ending": 1, "outer_planes_before_relaxing": "O, VO at 0.4 Å, O at 2.1 Å", "on_the_relaxed_bare_face": "each element's outermost atom lies at a depth of 0.0 Å for O, 0.5 Å for V and 4.1 Å for Mo", "note": "The lattice lengths are the unstrained crystal's, and the bare levels the strained film's.", "hse06_gap_eV": 1.95, "r2scan_rvv10_gap_without_spin_orbit_coupling_eV": 1.01, "spin_orbit_coupling_included": true, "bare_ionisation_energy_eV": null, "bare_electron_affinity_eV": null}, "fit": "3 cells of V₂MoO₈(010) on 2 of GaP(110), with [001] along [1-10], in 41.8 Å² and 139 atoms; the film is strained by −0.9% and −3.9% in the plane and +1.1% along its normal", "values": {"valence_offset_eV": -0.89, "conduction_offset_eV": -1.15, "work_of_separation_J_per_m2": null, "shortest_distance_across_A": 1.62, "interface_dipole_eV": 1.61, "alignment": "staggered (type II), with the lower conduction edge in V₂MoO₈ and the higher valence edge in GaP"}, "standard_errors": {}, "definitions": {"valence_offset_eV": "The film's valence edge less the substrate's.", "conduction_offset_eV": "The film's conduction edge less the substrate's.", "work_of_separation_J_per_m2": "The energy to part the interface into two relaxed slabs, with the film still strained.", "shortest_distance_across_A": "The shortest distance between an atom of the substrate and one of the film.", "interface_dipole_eV": "How far joining raises the film's levels against the substrate's, from where a common vacuum level puts them."}, "search": ["GaP ends, before relaxing and in one cell of its face, in GaP, GaP at 1.9 Å", "V₂MoO₈ ends, before relaxing and in one cell of its face, in O, VO at 0.4 Å, O at 2.1 Å"], "other_endings": [], "bonding": "shortest distance across 1.62 Å (O–P, the film's atom first); contacts within 1.17 times their covalent radii and 0.7 Å of both atoms' shortest: O–P 2.4 per nm² at 1.62 Å, O–Ga 4.8 per nm² at 1.92–1.95 Å, V–P 2.4 per nm² at 2.55 Å", "structure": {"cell_A": [[3.843, 0.0, 0.0], [0.0, 10.869, 0.0], [0.0, 0.0, 60.48]], "symbols": "Ga P Ga P Ga P Ga P Ga P Ga P Ga P Ga P Ga P Ga P Ga P Ga P Ga P Ga P Ga P Ga P Ga P Ga P Ga P Ga P O V O O Mo O O O O V O O V O O Mo O O O O V O O V O O Mo O O O O V O O V O O Mo O O O O V O O V O O Mo O O O O V O O V O O Mo O O O O V O O V O O Mo O O O O V O O V O O Mo O O O O V O O V O O Mo O O O O V O", "substrate_atoms": 40, "positions_from_the_learned_potential_A": [[1.92, 2.34, 7.38], [3.84, 1.2, 6.78], [3.84, 0.0, 8.83], [1.92, 4.08, 8.92], [1.92, 2.7, 10.84], [3.84, 1.34, 10.81], [0.0, 0.0, 12.74], [1.92, 4.08, 12.74], [1.92, 2.72, 14.66], [0.0, 1.36, 14.66], [0.0, 0.0, 16.59], [1.92, 4.08, 16.59], [1.92, 2.72, 18.51], [0.0, 1.36, 18.51], [3.84, 0.06, 20.47], [1.92, 4.03, 20.42], [1.92, 2.79, 22.44], [3.84, 1.41, 22.43], [3.84, 10.68, 24.11], [1.9, 4.22, 24.26], [1.92, 7.77, 7.38], [3.84, 6.64, 6.78], [3.84, 5.44, 8.83], [1.92, 9.51, 8.92], [1.92, 8.14, 10.84], [3.84, 6.77, 10.81], [0.0, 5.43, 12.74], [1.92, 9.51, 12.74], [1.92, 8.15, 14.66], [0.0, 6.79, 14.66], [0.0, 5.43, 16.59], [1.92, 9.51, 16.59], [1.92, 8.15, 18.51], [0.0, 6.79, 18.51], [3.84, 5.37, 20.37], [1.92, 9.57, 20.43], [1.92, 8.03, 22.18], [3.84, 6.77, 22.22], [3.83, 5.51, 24.18], [1.9, 9.35, 24.15], [2.0, 5.51, 53.7], [2.3, 7.14, 53.28], [0.05, 3.68, 53.55], [2.15, 3.56, 51.55], [2.38, 3.61, 49.65], [0.24, 3.59, 49.66], [2.02, 5.4, 49.66], [2.16, 7.18, 47.77], [0.23, 3.72, 46.01], [2.48, 3.5, 46.03], [2.19, 5.42, 45.6], [2.19, 3.61, 44.01], [2.48, 5.32, 43.58], [0.22, 5.54, 43.59], [2.16, 5.36, 41.84], [2.4, 5.27, 39.95], [0.25, 5.41, 39.95], [2.03, 3.54, 39.95], [2.16, 5.37, 38.06], [0.23, 5.53, 36.3], [2.48, 5.31, 36.32], [2.19, 3.61, 35.9], [2.19, 5.42, 34.3], [2.48, 7.13, 33.87], [0.22, 3.72, 33.88], [2.16, 3.55, 32.13], [1.78, 3.6, 30.28], [0.06, 3.63, 30.27], [2.07, 5.45, 29.97], [2.57, 7.53, 28.05], [0.0, 3.52, 26.52], [2.23, 3.51, 26.68], [1.89, 5.42, 26.73], [2.0, 9.13, 53.7], [2.3, 10.76, 53.28], [0.05, 7.3, 53.55], [2.15, 7.19, 51.55], [2.38, 7.23, 49.65], [0.24, 7.21, 49.66], [2.02, 9.02, 49.66], [2.16, 10.8, 47.77], [0.23, 7.34, 46.01], [2.48, 7.12, 46.03], [2.19, 9.05, 45.6], [2.19, 7.24, 44.01], [2.48, 8.94, 43.58], [0.22, 9.16, 43.59], [2.16, 8.99, 41.84], [2.4, 8.9, 39.95], [0.25, 9.03, 39.95], [2.03, 7.16, 39.95], [2.16, 8.99, 38.06], [0.23, 9.15, 36.3], [2.48, 8.94, 36.32], [2.19, 7.23, 35.9], [2.19, 9.05, 34.3], [2.48, 10.75, 33.87], [0.22, 7.35, 33.88], [2.16, 7.18, 32.13], [2.41, 7.22, 30.32], [0.28, 7.21, 30.23], [2.01, 9.0, 30.11], [2.1, 10.81, 28.17], [3.8, 6.84, 25.63], [2.3, 7.03, 26.52], [1.89, 8.86, 25.7], [2.0, 1.89, 53.7], [2.3, 3.52, 53.28], [0.05, 0.05, 53.55], [2.15, 10.81, 51.55], [2.38, 10.86, 49.65], [0.24, 10.84, 49.66], [2.02, 1.77, 49.66], [2.16, 3.55, 47.77], [0.23, 0.09, 46.01], [2.48, 10.75, 46.03], [2.19, 1.8, 45.6], [2.19, 10.86, 44.01], [2.48, 1.69, 43.58], [0.22, 1.91, 43.59], [2.16, 1.74, 41.84], [2.4, 1.65, 39.95], [0.25, 1.79, 39.95], [2.03, 10.79, 39.95], [2.16, 1.74, 38.06], [0.23, 1.91, 36.3], [2.48, 1.69, 36.32], [2.19, 10.86, 35.9], [2.19, 1.8, 34.3], [2.48, 3.51, 33.87], [0.22, 0.1, 33.88], [2.16, 10.8, 32.13], [2.35, 10.83, 30.32], [0.22, 10.82, 30.13], [2.04, 1.75, 30.26], [1.96, 3.37, 28.36], [3.84, 10.78, 26.04], [2.06, 0.07, 26.55], [1.92, 1.7, 26.17]], "relaxed_positions_A": [[1.92, 2.34, 7.38], [3.84, 1.2, 6.78], [3.84, 0.0, 8.83], [1.92, 4.08, 8.92], [1.92, 2.7, 10.84], [3.84, 1.34, 10.81], [0.0, 0.0, 12.74], [1.92, 4.08, 12.74], [1.92, 2.72, 14.66], [0.0, 1.36, 14.66], [0.0, 0.0, 16.59], [1.92, 4.08, 16.59], [1.92, 2.72, 18.51], [0.0, 1.36, 18.51], [3.84, 0.06, 20.47], [1.92, 4.03, 20.43], [1.93, 2.8, 22.44], [3.85, 1.41, 22.43], [3.85, 10.69, 24.14], [1.91, 4.21, 24.28], [1.92, 7.77, 7.38], [3.84, 6.64, 6.78], [3.84, 5.44, 8.83], [1.92, 9.51, 8.92], [1.92, 8.14, 10.84], [3.84, 6.77, 10.81], [0.0, 5.43, 12.74], [1.92, 9.51, 12.74], [1.92, 8.15, 14.66], [0.0, 6.79, 14.66], [0.0, 5.43, 16.59], [1.92, 9.51, 16.59], [1.92, 8.15, 18.51], [0.0, 6.79, 18.51], [3.85, 5.38, 20.39], [1.92, 9.56, 20.43], [1.93, 8.04, 22.21], [3.85, 6.76, 22.26], [3.84, 5.51, 24.25], [1.92, 9.38, 24.15], [2.02, 5.5, 53.71], [2.31, 7.13, 53.29], [0.07, 3.67, 53.56], [2.17, 3.56, 51.56], [2.4, 3.61, 49.66], [0.26, 3.59, 49.67], [2.04, 5.39, 49.66], [2.18, 7.17, 47.78], [0.24, 3.71, 46.02], [2.5, 3.5, 46.04], [2.21, 5.42, 45.61], [2.2, 3.61, 44.02], [2.5, 5.31, 43.58], [0.24, 5.53, 43.6], [2.17, 5.36, 41.85], [2.41, 5.27, 39.96], [0.27, 5.41, 39.96], [2.05, 3.54, 39.96], [2.18, 5.36, 38.07], [0.24, 5.52, 36.31], [2.5, 5.31, 36.33], [2.21, 3.61, 35.9], [2.2, 5.42, 34.31], [2.5, 7.12, 33.88], [0.24, 3.72, 33.89], [2.17, 3.55, 32.14], [1.74, 3.57, 30.29], [0.04, 3.6, 30.25], [2.04, 5.43, 30.13], [2.37, 7.53, 28.07], [0.01, 3.5, 26.53], [2.24, 3.47, 26.7], [1.89, 5.39, 26.74], [2.02, 9.13, 53.71], [2.31, 10.76, 53.29], [0.07, 7.29, 53.56], [2.17, 7.18, 51.56], [2.4, 7.23, 49.66], [0.26, 7.21, 49.67], [2.04, 9.01, 49.66], [2.18, 10.8, 47.78], [0.24, 7.34, 46.02], [2.5, 7.12, 46.04], [2.21, 9.04, 45.61], [2.2, 7.23, 44.02], [2.5, 8.94, 43.58], [0.24, 9.15, 43.6], [2.17, 8.98, 41.85], [2.41, 8.89, 39.96], [0.27, 9.03, 39.96], [2.05, 7.16, 39.96], [2.18, 8.98, 38.07], [0.24, 9.15, 36.31], [2.5, 8.93, 36.33], [2.21, 7.23, 35.9], [2.2, 9.04, 34.31], [2.5, 10.75, 33.88], [0.24, 7.34, 33.89], [2.17, 7.17, 32.14], [2.39, 7.21, 30.3], [0.25, 7.21, 30.09], [1.97, 8.99, 30.25], [2.05, 10.74, 28.17], [3.82, 6.84, 25.69], [2.22, 7.01, 26.53], [1.91, 8.84, 25.67], [2.02, 1.88, 53.71], [2.31, 3.51, 53.29], [0.07, 0.05, 53.56], [2.17, 10.8, 51.56], [2.4, 10.85, 49.66], [0.26, 10.83, 49.67], [2.04, 1.77, 49.66], [2.18, 3.55, 47.78], [0.24, 0.09, 46.02], [2.5, 10.74, 46.04], [2.21, 1.8, 45.61], [2.2, 10.85, 44.02], [2.5, 1.69, 43.58], [0.24, 1.91, 43.6], [2.17, 1.74, 41.85], [2.41, 1.65, 39.96], [0.27, 1.78, 39.96], [2.05, 10.78, 39.96], [2.18, 1.74, 38.07], [0.24, 1.9, 36.31], [2.5, 1.69, 36.33], [2.21, 10.85, 35.9], [2.2, 1.8, 34.31], [2.5, 3.5, 33.88], [0.24, 0.1, 33.89], [2.17, 10.79, 32.14], [2.33, 10.82, 30.31], [0.19, 10.81, 30.05], [2.0, 1.73, 30.31], [1.98, 3.39, 28.39], [3.86, 10.76, 26.06], [1.99, 0.02, 26.56], [1.94, 1.67, 26.24]], "largest_force_eV_per_A": 0.072}, "notes_on_the_results": {"warnings": ["The slab of V₂MoO₈ carries a field, by which its levels are put 0.21 eV lower at the interface than in its middle. The values are less sure for that.", "Alone, the slab of V₂MoO₈ has states deep in its gap, as a face that isn't fully reconstructed does. Its bare levels, the dipole and the work may therefore be far from a real surface's, and so may the line-up where the crystals hardly bond."], "why_null": "Values of work_of_separation_J_per_m2, bare_ionisation_energy_eV and bare_electron_affinity_eV that aren't known to be sound are left out."}, "run_times": ["structure search with the learned potential PET-MAD and D3 (139 atoms): 269 s on 16 vCPUs (AMD EPYC).", "r²SCAN+rVV10 potentials and edges of a bulk crystal in our DFT code, 2 runs (2 to 11 atoms): 3 to 14 s each on 16 vCPUs (AMD EPYC, Intel Xeon).", "HSE06 band edges of a bulk crystal in our DFT code, 2 runs (2 to 11 atoms): 8 to 19 s each on 16 vCPUs (Intel Xeon).", "r²SCAN+rVV10 relaxation of a slab in our DFT code, 3 runs (40 to 139 atoms): 44 to 1,065 s each on 16 vCPUs (Intel Xeon).", "r²SCAN+rVV10 single point of a slab in our DFT code, 3 runs (40 to 139 atoms): 23 to 321 s each on 16 vCPUs (Intel Xeon).", "HSE06 band edges of GaP, at listed points and over the zone, in our DFT code (2 atoms): 10 s on 16 vCPUs (AMD EPYC).", "HSE06 band edges of V₂MoO₈, at listed points and over the zone, in our DFT code (11 atoms): 15 s on 16 vCPUs (AMD EPYC)."]}